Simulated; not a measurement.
{"formula": "Nb12RuAu3", "space_group": "Pmmm", "property": "orbital make-up of the electronic states", "method": {"name": "r²SCAN, with Löwdin's projections of the states", "program": "our DFT code", "known_error": "In our tests on 61 crystals, our DFT code and VASP agreed within 0.05 eV on a centre and 1 point on a share nine times in ten, but another choice of orbitals often changes a share by 10 to 60% of itself, and typically moves a centre by 0.1 eV, or by 0.3 for an early metal's d and 0.7 for a metal's p."}, "notes": ["Our DFT code projects the states on free atoms' orbitals, made orthogonal by Löwdin's method, and our own script averages over energy, so counts and shares are approximate.", "A shell's centre is the mean energy of the middle 80% of its filled states, over all its element's atoms, and its marks are the means around their 10% and 90% points. Its count includes its share of the bonds, so a formally empty shell has one too.", "Energies are from the Fermi level, and states are counted down to −12 eV, or −17 for Nb 4d. A shell may have gaps between its marks, so its centre is a mean and needn't be a level. Weight in a distant band can pull a mark far out, and the centre too.", "Densities of states are of both spins, and are converged to about 5%, except beside narrow peaks and in dips. Those at the Fermi level are averaged over about 0.1 eV, so beside a steep edge they take in its tail.", "The rest of the states lies in shells that aren't named, such as most elements' outer s, or in no orbital, as between the atoms. Most metals' empty p shells aren't projected on, so their neighbours' counts and shares take in part of that weight.", "These states are calculated without spin–orbit coupling, which would split Au 5d."], "structure": {"cell": {"a": 5.195, "b": 5.202, "c": 10.4}, "sites": [["Nb", "2i", 0.2562, 0, 0], ["Nb", "2j", 0.2497, 0, 0.5], ["Nb", "2r", 0, 0.5, 0.1213], ["Nb", "2r", 0, 0.5, 0.3744], ["Nb", "4v", 0.5, 0.2544, 0.2455], ["Ru", "1f", 0.5, 0.5, 0], ["Au", "1h", 0.5, 0.5, 0.5], ["Au", "2q", 0, 0, 0.2491]], "relaxed_in": "r²SCAN", "starting_structure": "a guess, made by putting other elements into another crystal's structure, and relaxing or resizing it with learned potentials"}, "values": {"filled_shells": {"Nb 4d": {"electrons_per_atom": 4.3, "centre_eV": -2.1, "lower_mark_eV": -4.9, "upper_mark_eV": -0.5}, "Ru 4d": {"electrons_per_atom": 7.2, "centre_eV": -2.77, "lower_mark_eV": -3.8, "upper_mark_eV": -1.1}, "Au 5d": {"electrons_per_atom": 9.4, "centre_eV": -5.74, "lower_mark_eV": -6.1, "upper_mark_eV": -4.1}}, "states_at_the_fermi_level_per_eV_per_atom": 1.13, "mean_states_per_eV_per_atom_in_ranges_from_the_fermi_level": {"−1.5 to 0 eV": 0.93, "−0.3 to 0 eV": 0.83, "0 to 0.3 eV": 1.22, "0 to 1.5 eV": 0.83}, "shares_at_the_fermi_level_percent": {"Nb 4d": 85, "Au 5d": 5, "Ru 4d": 2, "the rest": 8}, "states_at_the_fermi_level_per_eV_per_atom_of_its_element": {"Nb 4d": 1.28, "Ru 4d": 0.42, "Au 5d": 0.3}}, "ground_state": {"method": "r²SCAN", "program": "our DFT code", "energy_above_hull_meV_per_atom": 2, "magnetic_order": "none"}, "notes_on_the_results": {"notes": ["Within 1.5 eV of the Fermi level the density of states, per eV and atom and averaged over about 0.1 eV, is highest (1.28) at +0.10 eV. It stays above half of that from −2.48 to +0.97 eV, which reaches beyond those 1.5 eV. Within 1.5 eV of the Fermi level it is lowest (0.48) at +1.30 eV."]}, "run_times": {"this_property": ["Our DFT code, r²SCAN single point with density of states (16 atoms, 196 k-points, 1,183-point k-mesh for the density of states): 51 s on 16 vCPUs (AMD EPYC)."]}}